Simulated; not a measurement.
{"formula": "Ti(SO4)2·2H2O", "space_group": "P2_1/c", "property": "Bader charges", "method": {"name": "r²SCAN+rVV10, with Bader's analysis of the density", "program": "our DFT code", "known_error": "In our tests on over 100 crystals, our DFT code's and VASP's mean charges of an element differed by 0.01 e in the median, and by about 0.3 e at most, in perchlorates, where our DFT code's match a calculation with all the electrons."}, "notes": ["Sites are numbered by element in the order of the structure's list, and are given only where an element's atoms differ by 0.05 e or more.", "A Bader charge is not an oxidation state: in a salt it's usually smaller, and in an alloy it also counts how the atoms share the space.", "Our own script averages the atoms' charges, and gives any maximum of the density on a bond between two like atoms of a non-metal or metalloid to those atoms.", "The remaining notes are on the crystal's structure and ground state.", "The gap in r²SCAN+rVV10 is typically 20 to 30% too narrow, by our tests."], "structure": {"cell": {"a": 6.994, "b": 5.439, "c": 9.681, "beta": 107.56}, "sites": [["Ti", "2a", 0, 0, 0], ["H", "4e", 0.2597, 0.1592, 0.4694], ["H", "4e", 0.3739, 0.1541, 0.0966], ["S", "4e", 0.2491, 0.7623, 0.7967], ["O", "4e", 0.0708, 0.6563, 0.3428], ["O", "4e", 0.1607, 0.7357, 0.6328], ["O", "4e", 0.2391, 0.2153, 0.0386], ["O", "4e", 0.3193, 0.5258, 0.8593], ["O", "4e", 0.4001, 0.5475, 0.326]], "relaxed_in": "r²SCAN+rVV10", "starting_structure": "a guess, made by putting other elements into another crystal's structure, and relaxing or resizing it with learned potentials"}, "values": {"mean_charges_e": {"Ti": 2.45, "H": 0.68, "S": 4.09, "O": -1.33}, "charges_of_unlike_sites_e": {"O1": -1.34, "O2": -1.32, "O3": -1.25, "O4": -1.38, "O5": -1.37}, "mean_basin_volumes_Å3": {"Ti": 6.8, "H": 1.4, "S": 3.5, "O": 15.6}}, "ground_state": {"method": "r²SCAN+rVV10", "program": "our DFT code", "energy_above_hull_meV_per_atom": 3, "magnetic_order": "none"}, "run_times": {"this_property": ["Our DFT code, r²SCAN+rVV10 single point with Bader charges (34 atoms, 120 k-points): 16 s on 16 vCPUs (AMD EPYC)."]}}